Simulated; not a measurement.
{"formula": "La2Pt4In3Si", "space_group": "P-4m2", "property": "Bader charges", "method": {"name": "r²SCAN, with Bader's analysis of the density", "program": "our DFT code", "known_error": "In our tests on over 100 crystals, our DFT code's and VASP's mean charges of an element differed by 0.01 e in the median, and by about 0.3 e at most, in perchlorates, where our DFT code's match a calculation with all the electrons."}, "notes": ["Sites are numbered by element in the order of the structure's list, and are given only where an element's atoms differ by 0.05 e or more.", "A Bader charge is not an oxidation state: in a salt it's usually smaller, and in an alloy it also counts how the atoms share the space.", "Our own script averages the atoms' charges, and gives any maximum of the density on a bond between two like atoms of a non-metal or metalloid to those atoms.", "Electrons between the atoms, as in an electride, count as an atom's unless the density has a maximum there.", "The values leave out spin–orbit coupling."], "structure": {"cell": {"a": 4.606, "c": 10.298}, "sites": [["La", "2g", 0, 0.5, 0.2503], ["Pt", "1a", 0, 0, 0], ["Pt", "1b", 0.5, 0.5, 0], ["Pt", "2g", 0, 0.5, 0.6141], ["In", "1c", 0.5, 0.5, 0.5], ["In", "2g", 0, 0.5, 0.8692], ["Si", "1d", 0, 0, 0.5]], "relaxed_in": "r²SCAN", "starting_structure": "a guess, made by putting other elements into a known structure and scaling its cell"}, "values": {"mean_charges_e": {"La": 1.67, "Pt": -1.3, "In": 0.51, "Si": 0.33}, "charges_of_unlike_sites_e": {"Pt1": -1.11, "Pt2": -1.11, "Pt3": -1.5, "In1": 0.56, "In2": 0.49}, "mean_basin_volumes_Å3": {"La": 22.7, "Pt": 25.6, "In": 18.1, "Si": 16.6}}, "ground_state": {"method": "r²SCAN", "program": "our DFT code", "energy_above_hull_meV_per_atom": 141, "magnetic_order": "none"}, "run_times": {"this_property": ["Our DFT code, r²SCAN single point with Bader charges (10 atoms, 384 k-points): 38 s on 4 vCPUs (AMD EPYC)."]}}